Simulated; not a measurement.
{"formula": "Ca5In2Bi6", "space_group": "Pbam", "property": "plasma frequency and Fermi velocity", "method": {"name": "r²SCAN+rVV10", "program": "The DFT code and BoltzTraP2 26.3.1", "known_error": "In our tests on 28 metals, its plasma frequencies missed the measured ones by 13% in the median and were mostly too high, most of all in the magnets Fe and FeSn, at 1.7 and 2.6 times the measured."}, "notes": ["BoltzTraP2 interpolated the bands from 2260 irreducible k-points. The sums over the Fermi surface are at 300 K, without spin–orbit coupling. The plasma frequency is Drude's, unscreened. All electrons are taken to have one mean free path λ, which isn't calculated. Correlations that make electrons heavier are left out."], "structure": {"cell": {"a": 7.559, "b": 23.38, "c": 4.638}, "sites": [["Ca", "2a", 0, 0, 0], ["Ca", "4g", 0.0333, 0.4105, 0], ["Ca", "4g", 0.2302, 0.2426, 0], ["In", "4h", 0.1762, 0.1189, 0.5], ["Bi", "4g", 0.0526, 0.8627, 0], ["Bi", "4h", -0.0019, 0.3104, 0.5], ["Bi", "4h", 0.2032, 0.4958, 0.5]], "relaxed_in": "r²SCAN+rVV10", "starting_structure": "a guess, made by putting other elements into another crystal's structure, and relaxing or resizing it with learned potentials"}, "values": {"plasma_frequency_eV": 1.72, "rms_fermi_velocity_1e5_m_per_s": 4.51, "resistivity_times_mean_free_path_1e-16_ohm_m2": 79.1, "lowest_plasma_frequency_eV": 1.05, "highest_plasma_frequency_eV": 2.08, "resistivity_times_mean_free_path_along_best_axis_1e-16_ohm_m2": 61.3, "resistivity_times_mean_free_path_along_worst_axis_1e-16_ohm_m2": 185}, "ground_state": {"method": "r²SCAN+rVV10", "program": "dft", "energy_above_hull_meV_per_atom": 0, "magnetic_order": "none"}, "notes_on_the_results": {"notes": ["The plasma frequency is 2.08 eV along a, 1.85 along c and 1.05 along b, with a root mean square of 1.72. On their own k-mesh, these sums have 0.18 states per eV and atom at the Fermi level.", "The resistivity times λ is 61.3 × 10⁻¹⁶ Ω m² along c, 61.8 along a and 185 along b, with a harmonic mean of 79.1."]}, "run_times": {"this_property": ["r²SCAN+rVV10 single point with band energies, 12 runs (26 atoms, 56 k-points): from 24 s (bands at 30 k-points) to 4.8 min (bands at 1,130 k-points) on 16 vCPUs (AMD EPYC), summing to 30 min.", "BoltzTraP2, band interpolation and Boltzmann transport, 6 runs (26 atoms, 8 bands): from 3 s (30 irreducible k-points) to 30 s (2,260 irreducible k-points) on 4 vCPUs (AMD EPYC), summing to 49 s.", "Together these used 8.0 vCPU-hours."]}}